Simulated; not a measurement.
{"reaction": "GaF3 + SiH2Cl2 → GaClF2 + SiH2ClF", "what": "Exchange of ligands in the gas: F on Ga changes places with Cl on the Si of SiH2Cl2.", "about": "One reaction of two uncharged molecules in the gas. The first is a precursor for atomic layer or chemical vapour deposition, a fragment of one or the product of its earlier exchanges, and the other a co-reactant, etchant, by-product or radical that it may meet. Such reactions run where doses overlap, and are only analogues of those on a surface. The reaction was listed by rule, so the same pair may react faster in another way, and its molecules may never have been made. Each is taken as a monomer, though some, such as BH3 and many of Al's, dimerise. Formulas show which atoms are joined, and no multiple bonds.", "method": {"program": "PySCF 2.15.1, in Gaussian basis sets with density fitting. Elements beyond Kr have scalar-relativistic core potentials, and lighter ones no relativity.", "search": "The learned potential OrbMol-v2 searched each molecule's shapes, conformers and spins. It sought the path from random guesses with the bonds half made, and by drawing the free molecules together, and followed each saddle down on both sides. Isomers of one complex are taken to interconvert freely.", "structures": "The lowest few forms of each molecule and the lowest path's saddles were relaxed in ωB97X-D3(BJ), in def2-TZVP with def2-SVP on C and H. So were that path's intermediates, and the reactants' complex and the deepest one where the potential binds them by over 34 kJ/mol, in one whole spin. That functional also gave the harmonic vibrations (by finite differences), the dipoles, the Mayer bond orders and the Hirshfeld charges, whose free atoms are spherical, spin-restricted Hartree–Fock ones.", "energies": "Single points on those structures in def2-TZVPD, with no counterpoise correction. ωB97M-V is the main method, and each molecule has the spin that is lowest in it. Open shells are unrestricted, and so is a singlet saddle, pair's complex or molecule with a partly filled d shell, where ωB97X-D3(BJ) finds that lower. Those states were tested for stability only in that functional, from which the others start. The d⁰ molecules of Cr, Ru and Os were tested too, unless a doubt says otherwise, but are taken as open shells only where all four functionals prefer that by 8 kJ/mol or more, since exact exchange favours it. Other singlet molecules are restricted and untested. r²SCAN has no exact exchange, and usually puts barriers too low. Spin–orbit coupling is left out, but for the levels of free O, OH and halogen atoms, which are from separate first-order PBE0 runs in our DFT code.", "CCSD(T)": "On restricted Hartree–Fock orbitals with a frozen core, in def2-TZVPP, plus MP2's change on going to def2-QZVPP. It isn't extrapolated to a complete basis. Transition metals' outer s and p shells, and the d shells of Ga to Br and In to I, are correlated in these valence bases with no counterpoise correction, which overbinds their saddles and complexes (by up to 26 kJ/mol, or 39%, in a few tests in MP2).", "thermal_terms": "Ideal gases at 1 bar, of rigid rotors with unscaled harmonic vibrations, each in one conformer. The entropy of modes under about 100 cm⁻¹ is damped by Grimme's formula. All the methods share these terms.", "rates": "Transition-state theory from the free reactants over each saddle, with Eckart's tunnelling. That is in series with their meeting, as hard spheres 5 Å across, and with the products' parting, by detailed balance with such a meeting (or for a single product, with its falling apart at kT/h). They're forward rates, in the limit of high pressure, with any complex in a steady state. An error of 10 kJ/mol changes one eightfold at 300 °C. The shared entropies' error can be tenfold too, and isn't in the spread."}, "known_errors": ["Against measurements on small molecules, ωB97M-V missed three of our five marks. Its reaction enthalpies are off by 7 kJ/mol on average (8%) in 27 cases with no transition metal, which passed, and by 20 (24%) in 14 with one, which missed. Its 16 rates of abstraction are off threefold on average, which passed. Its 12 other rates are off twentyfold, and their changes between like cases by 106%, which missed. The worst are its only two of transition metals: Ti(NMe2)4 with NH3 is ten million times too slow, for no known reason, and Fe(CO)4 with H2, which changes spin, 20,000 times too fast. Its 20 activation energies are off by 7 kJ/mol (42%), which missed. In that order CCSD(T), which lacks that Ti case, is off by 6%, 16%, elevenfold, eightfold and 21%. Four more cases have no calculated rate. Nearly all the rates are of silanes and germanes, and none is of Mo, W, Ru, Rh or Ir, nor of an exchange between centres, a silylation, an addition to an oxo or a transfer of O.", "In 47 random cases with a rate, most of them small, a separate search from other random starts gave one over ten times higher in 1 (2%), by 300,000 times, and over ten times lower in 2.", "DFT refines only the potential's lowest saddle for a stage, unless that fails. "], "molecules": {"GaF3": {"spin": "singlet", "reacting_bonds": ["Ga–F 1.73 Å, order 1.06"], "charges_e": ["Ga +0.83"], "dipole_D": 0.02, "symmetry_number": 6}, "SiH2Cl2": {"spin": "singlet", "reacting_bonds": ["Si–Cl 2.04 Å, order 1.18"], "charges_e": ["Si +0.35"], "dipole_D": 1.23, "symmetry_number": 2}, "GaClF2": {"spin": "singlet", "reacting_bonds": ["Ga–Cl 2.09 Å, order 1.22"], "charges_e": ["Ga +0.72"], "dipole_D": 0.96, "symmetry_number": 2}, "SiH2ClF": {"spin": "singlet", "reacting_bonds": ["Si–F 1.59 Å, order 1.11"], "charges_e": ["Si +0.44"], "dipole_D": 1.38, "symmetry_number": 1}}, "reaction_enthalpy_at_298_K_kJ_mol": {"ωB97M-V": -79.1, "PW6B95-D3(BJ)": -78.7, "PBE0-D3(BJ)": -75.6, "r²SCAN-D4": -78.6, "CCSD(T)": -81.2, "range": "5.6 kJ/mol, 7% of their mean size", "signs": "agree"}, "of_which_zero_point_kJ_mol": 1.0, "reaction_entropy_at_298_K_J_mol_K": 13.8, "ωB97M-V_reaction_free_energy_at_1_bar_kJ_mol": {"100 °C": -84.2, "200 °C": -85.5, "300 °C": -86.8, "400 °C": -88.0}, "paths": [{"whole_spin": "singlet", "tries": 192, "path": "The lowest found. A lower one may exist.", "stages": [{"saddle_between": "the reactants' complex and the products' complex, by descents in DFT", "imaginary_mode_cm-1": "169i", "enthalpy_over_the_free_reactants_at_298_K_kJ_mol": {"ωB97M-V": -35.4, "PW6B95-D3(BJ)": -35.0, "PBE0-D3(BJ)": -32.3, "r²SCAN-D4": -38.9, "CCSD(T)": -30.2, "range": "8.7 kJ/mol, 25% of their mean size", "signs": "agree"}, "of_which_zero_point_kJ_mol": 4.0, "entropy_at_298_K_J_mol_K": -160.9, "parting": ["Ga–F 1.92 Å, order 0.49", "Si–Cl 2.44 Å, order 0.57"], "forming": ["Ga–Cl 2.22 Å, order 0.75", "Si–F 1.83 Å, order 0.60"], "charge_on_the_first_reactants_atoms_e": -0.09, "structure_Å": "Ga 0.00 0.00 0.00; F -1.16 -1.28 0.16; F 0.24 0.83 -1.51; F 1.71 -0.64 0.60; Cl 2.61 1.30 3.75; Si 2.51 0.37 1.90; H 3.17 -0.89 2.29; H 3.15 1.29 0.95; Cl 0.25 1.27 1.80"}], "lowest_complexes_found": [{"what": "the products' complex", "enthalpy_over_the_free_reactants_at_298_K_kJ_mol": {"ωB97M-V": -131.6, "PW6B95-D3(BJ)": -127.5, "PBE0-D3(BJ)": -122.3, "r²SCAN-D4": -132.4, "range": "10.1 kJ/mol, 8% of their mean size", "signs": "agree"}, "entropy_at_298_K_J_mol_K": -140.0, "parting": ["Ga–F 2.09 Å, order 0.28", "Si–Cl 4.59 Å, order 0.00"], "forming": ["Ga–Cl 2.10 Å, order 1.18", "Si–F 1.66 Å, order 0.86"], "charge_on_the_first_reactants_atoms_e": -0.08}, {"what": "the reactants' complex", "enthalpy_over_the_free_reactants_at_298_K_kJ_mol": {"ωB97M-V": -56.2, "PW6B95-D3(BJ)": -54.4, "PBE0-D3(BJ)": -54.1, "r²SCAN-D4": -59.5, "range": "5.4 kJ/mol, 10% of their mean size", "signs": "agree"}, "entropy_at_298_K_J_mol_K": -140.0, "parting": ["Ga–F 1.77 Å, order 0.87", "Si–Cl 2.13 Å, order 0.92"], "forming": ["Ga–Cl 2.42 Å, order 0.41", "Si–F 2.64 Å, order 0.10"], "charge_on_the_first_reactants_atoms_e": -0.23}]}], "rates": {"°C": [100, 200, 300, 400], "log10_rate_constant_cm3_per_molecule_and_s": {"ωB97M-V": [-10.1, -10.9, -11.4, -11.8], "PW6B95-D3(BJ)": [-10.1, -10.9, -11.4, -11.8], "PBE0-D3(BJ)": [-10.4, -11.2, -11.7, -12.0], "r²SCAN-D4": [-9.8, -10.5, -11.1, -11.5], "CCSD(T)": [-10.7, -11.4, -11.9, -12.2], "range": [0.9, 0.9, 0.8, 0.7]}, "ωB97M-V_log10_chance_per_collision": [-0.5, -1.4, -2.0, -2.4], "ωB97M-V_limited_at_300_°C_by": "a saddle", "ωB97M-V_tunnelling_factor_at_the_highest_saddle": [1.0, 1.0, 1.0, 1.0]}, "doubts": ["Some of these results are doubtful; see the notes after them."], "notes_on_the_results": {"doubts": ["Its highest saddle lies below the free reactants in electronic energy, where transition-state theory overstates the rate. No barrier was sought on the way into the complex before it."]}, "run_times": ["search over shapes, conformers and spins, with the learned potential OrbMol-v2, 4 runs (4 to 5 atoms): 13 to 23 s each on 4 vCPUs (AMD EPYC, Intel Xeon).", "ωB97X-D3(BJ) relaxations and vibrations, and single points in four functionals, in PySCF, 4 runs (4 to 5 atoms): 51 to 106 s each on 4 vCPUs (AMD EPYC, Intel Xeon).", "search for a reaction's path, with the learned potential OrbMol-v2, 2 runs (9 atoms): 213 to 281 s each on 16 vCPUs (AMD EPYC).", "ωB97X-D3(BJ) saddle search and vibrations, and single points in four functionals, in PySCF (9 atoms): 1,109 s on 8 vCPUs (Intel Xeon).", "ωB97X-D3(BJ) relaxation of a complex, its vibrations, and single points in four functionals, in PySCF, 2 runs (9 atoms): 511 to 541 s each on 8 vCPUs (AMD EPYC, Intel Xeon).", "CCSD(T) in a triple-zeta basis, and MP2 in that and a quadruple-zeta one, in PySCF (9 atoms): 744 s on 16 vCPUs (AMD EPYC).", "CCSD(T) in a triple-zeta basis, and MP2 in that and a quadruple-zeta one, in PySCF, 3 runs (4 to 5 atoms): 50 to 91 s each on 4 vCPUs (AMD EPYC, Intel Xeon).", "CCSD(T) in a triple-zeta basis, and MP2 in that and a quadruple-zeta one, in PySCF (4 atoms): 58 s on 8 vCPUs (AMD EPYC)."]}